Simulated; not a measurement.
{"material": "amorphous Si₅₅Al₂₉Y₁₆ oxide", "family": "silicate, aluminate and oxynitride glasses", "design": {"Al": 29, "Mg": 0, "Sr": 0, "La": 0, "Y": 16, "Sc": 0, "Ta": 0, "Ti": 0, "nitrogen": 0}, "nominal_atomic_percent": {"Si": 19.82, "Al": 10.45, "Y": 5.77, "O": 63.96}, "method": "One small cell of this glass, which a learned potential quenched from the melt. r²SCAN in the DFT code relaxed the atoms without spin, in a cell whose volume the potential had set, and HSE06 was run on the result. A gap lies between a cell's highest filled and lowest empty levels at Γ, so tail and defect states count. The formation energy is from the elements' crystals and O₂ and N₂ molecules, with no correction. The quench is many orders of magnitude faster than any real melt's, and the glass has no hydrogen or pores, so a deposited film may be denser or lighter. This composition may crystallise or unmix when it is really melted.", "check_against_measurements": "None of these values has been checked against measurements.", "atoms_in_the_cell": {"Al": 8, "O": 50, "Si": 16, "Y": 4}, "shows_crystalline_order": false, "formation_energy_ev_per_atom": -3.091, "r2scan_gap_ev": 5.041, "hse06_gap_ev": 6.123, "relaxation": {"converged": true, "steps": 10, "energy_change_ev": -0.113, "largest_force_left_ev_per_angstrom": 0.014}, "structure_from_the_learned_potential": {"cubic_cell_side_angstrom": 10.272, "positions_angstrom": {"Al": [[9.943, 6.933, 2.568], [6.685, 2.724, 10.175], [7.853, 5.743, 7.855], [7.638, 0.7, 5.289], [0.645, 9.329, 1.888], [4.029, 2.639, 9.276], [2.929, 7.398, 2.92], [6.554, 7.823, 6.106]], "O": [[5.39, 6.078, 10.221], [9.882, 5.666, 1.421], [0.976, 9.812, 5.528], [9.047, 5.414, 6.443], [9.959, 3.279, 7.71], [3.217, 4.12, 8.878], [4.522, 8.546, 0.394], [1.384, 9.711, 0.398], [6.862, 6.286, 5.209], [7.978, 4.149, 4.227], [2.176, 7.813, 6.453], [0.543, 0.378, 2.978], [9.854, 3.453, 0.107], [1.644, 1.925, 4.831], [5.031, 2.9, 3.133], [7.513, 6.848, 1.288], [5.576, 5.305, 2.423], [3.125, 6.762, 9.096], [3.685, 5.717, 6.751], [6.513, 8.963, 2.166], [0.189, 1.121, 9.112], [2.802, 1.507, 9.672], [0.517, 3.415, 3.006], [8.051, 2.043, 9.254], [1.222, 5.442, 7.783], [10.075, 8.65, 7.559], [7.775, 9.164, 10.095], [6.987, 4.227, 7.799], [4.994, 3.161, 0.408], [6.873, 1.145, 3.808], [1.233, 7.803, 2.665], [9.001, 5.693, 9.14], [7.28, 7.377, 7.649], [9.293, 1.219, 4.802], [2.917, 4.113, 3.83], [5.589, 2.193, 8.566], [7.477, 4.465, 0.579], [9.276, 6.532, 4.08], [0.868, 4.288, 5.506], [5.303, 3.16, 6.088], [7.359, 1.623, 6.732], [7.129, 2.093, 1.542], [7.419, 9.342, 5.872], [3.884, 8.82, 2.874], [2.043, 9.904, 8.037], [4.956, 0.65, 1.78], [4.85, 8.04, 6.146], [3.459, 6.628, 4.397], [3.259, 6.406, 1.447], [9.261, 8.528, 1.916]], "Si": [[0.188, 4.59, 6.909], [1.511, 3.46, 4.262], [5.919, 1.686, 2.605], [0.581, 0.732, 4.552], [4.044, 7.01, 0.118], [1.662, 0.412, 9.418], [6.362, 2.823, 7.228], [8.316, 5.564, 4.887], [7.742, 8.465, 1.237], [9.13, 4.929, 0.245], [6.437, 5.675, 1.137], [3.537, 7.167, 5.937], [4.95, 9.313, 1.805], [9.58, 2.473, 9.078], [1.218, 9.029, 6.935], [2.814, 5.469, 8.13]], "Y": [[8.833, 2.599, 2.979], [8.248, 9.484, 8.08], [3.687, 4.116, 1.786], [5.068, 4.634, 4.64]]}}, "structure_relaxed_by_dft": {"cubic_cell_side_angstrom": 10.272, "positions_angstrom": {"Al": [[9.913, 6.96, 2.564], [6.73, 2.717, 10.169], [7.824, 5.756, 7.857], [7.614, 0.671, 5.286], [0.656, 9.349, 1.893], [4.086, 2.621, 9.246], [2.914, 7.382, 2.904], [6.497, 7.817, 6.09]], "O": [[5.428, 6.055, 10.231], [9.938, 5.715, 1.392], [0.971, 9.834, 5.564], [9.031, 5.451, 6.446], [9.947, 3.292, 7.644], [3.252, 4.083, 8.82], [4.545, 8.523, 0.384], [1.386, 9.725, 0.395], [6.821, 6.264, 5.23], [7.912, 4.139, 4.273], [2.127, 7.794, 6.466], [0.592, 0.376, 3.004], [9.971, 3.569, 0.008], [1.599, 1.965, 4.878], [4.995, 2.867, 3.111], [7.526, 6.848, 1.337], [5.594, 5.269, 2.429], [3.16, 6.727, 9.096], [3.659, 5.702, 6.724], [6.494, 8.961, 2.195], [0.292, 1.206, 9.098], [2.889, 1.477, 9.711], [0.429, 3.404, 3.037], [8.14, 2.063, 9.31], [1.222, 5.432, 7.813], [10.07, 8.696, 7.602], [7.737, 9.159, 10.115], [7.02, 4.208, 7.828], [5.042, 3.189, 0.374], [6.833, 1.156, 3.818], [1.217, 7.803, 2.657], [8.964, 5.796, 9.148], [7.207, 7.377, 7.649], [9.272, 1.195, 4.784], [2.879, 4.091, 3.784], [5.657, 2.154, 8.571], [7.543, 4.463, 0.607], [9.222, 6.526, 4.054], [0.865, 4.376, 5.468], [5.344, 3.158, 6.111], [7.403, 1.603, 6.739], [7.111, 2.052, 1.537], [7.385, 9.318, 5.87], [3.861, 8.809, 2.863], [2.083, 9.894, 8.051], [4.925, 0.633, 1.772], [4.794, 8.038, 6.124], [3.411, 6.614, 4.385], [3.287, 6.39, 1.443], [9.241, 8.563, 1.935]], "Si": [[0.181, 4.622, 6.884], [1.468, 3.469, 4.254], [5.895, 1.657, 2.588], [0.577, 0.743, 4.576], [4.082, 6.986, 0.118], [1.71, 0.424, 9.418], [6.414, 2.801, 7.236], [8.276, 5.573, 4.892], [7.723, 8.469, 1.253], [9.18, 4.984, 0.215], [6.468, 5.651, 1.154], [3.49, 7.153, 5.916], [4.935, 9.291, 1.802], [9.651, 2.525, 9.056], [1.217, 9.045, 6.964], [2.824, 5.448, 8.121]], "Y": [[8.759, 2.592, 3.039], [8.191, 9.43, 8.075], [3.707, 4.096, 1.755], [5.047, 4.564, 4.633]]}}, "run_times": ["a learned potential's quench at 7 K/ps in LAMMPS, 4 melts to a run, 4 runs (397 to 402 atoms): 3,700 to 3,757 s each on 4 vCPUs (AMD EPYC).", "a learned potential's quench of 6 small cells in LAMMPS (78 atoms): 205 s on 4 vCPUs (AMD EPYC).", "r²SCAN relaxation, 6 runs (78 to 83 atoms): 30 to 80 s each on 16 vCPUs (Intel Xeon).", "r²SCAN single point, 6 runs (78 to 83 atoms): 10 to 13 s each on 16 vCPUs (Intel Xeon).", "HSE06 single point, 6 runs (78 to 83 atoms): 24 to 31 s each on 16 vCPUs (Intel Xeon)."]}